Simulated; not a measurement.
{"series": "Selective deposition: MoCl₅ [molybdenum pentachloride] on a layer of each inhibitor on bare W(110)", "what_changes": "the inhibitor", "about": "These values are gathered from the members' own records, and the series may have further members that aren't given here. A pair of members is compared in the methods that have both. The methods disagree on it if two put it in opposite orders, each by more than any stated margin, and it's otherwise too close to tell if one is within that margin. Signs are counted likewise. A percentage is null where the mean size is within the margin. Agreement between methods doesn't show that they're right.", "quantities": [{"quantity": "the whole precursor's adsorption energy on the full layer, in eV", "methods_and_checks": ["Plane-wave PAW DFT on slabs in the DFT code. Learned potentials proposed the structures, r²SCAN+rVV10 converged them, and any other method is a single point on those. Energies have no zero-point terms. Each member has the fastest of its searched reactions, by transition-state theory at 250 °C and 10 Pa, so the sort can change along the series. A product can fall back until its by-product leaves, or until a further step uses it up, which is assumed to take a second. An H atom that splits off an arriving molecule on a metal is assumed not to return. The layer is one packing in a small periodic cell, on an ideal slab, and a missing molecule repeats in every cell. A real layer has a range of gaps, and boundaries and dirt, and can spread aside to make room. A co-reactant can also change it, as by hydrolysing a silane's remaining ligands. So these numbers don't say whether a real film grows. No barrier in a layer has been checked against a measurement. Forty cases on layers were searched again, from another seed and with twice the effort. In r²SCAN+rVV10, 76 bound states moved by 0.06 eV on average (5% of the binding), and three were lower by 0.2 to 0.9 eV. 126 reactions' tops moved by 0.15 eV (13% of their mean distance from the gas's level): 12 were lower by 0.2 to 1.3 eV, and 14 higher by 0.2 to 1.0. So the fastest rate at 250 °C moved over a hundredfold on 17 of 75 faces. Both searches share their potentials and their rules for sites, and can miss the same path. These are calculated steps on ideal slabs, and no forecast of whether or where a film grows, even where the methods agree. A rule that we built on such steps called 22 of 50 published cases of selective deposition rightly (44%), where always saying “no selectivity” gets 25."], "members": [{"member": "APTES [(3-aminopropyl)triethoxysilane]", "note": "It's held by a transfer of charge, with no bond, and so this depends on its coverage.", "r²SCAN+rVV10": -2.74, "rev-vdW-DF2": -2.22, "optB88-vdW": -2.5}, {"member": "AcOH [acetic acid]", "note": "It's held by a transfer of charge, with no bond, and so this depends on its coverage.", "rev-vdW-DF2": -1.46, "optB88-vdW": -1.68}, {"member": "BuCCH [1-hexyne]", "note": "It's held by a transfer of charge, with no bond, and so this depends on its coverage.", "r²SCAN+rVV10": -1.22, "rev-vdW-DF2": -0.95, "optB88-vdW": -1.21}, {"member": "BuCHCH₂ [1-hexene]", "note": "It binds more strongly beyond a barrier to its entry. It's held by a transfer of charge, with no bond, and so this depends on its coverage.", "r²SCAN+rVV10": -2.31, "rev-vdW-DF2": -1.87, "optB88-vdW": -2.13}, {"member": "BuCN [pentanenitrile]", "r²SCAN+rVV10": -2.1, "rev-vdW-DF2": -1.54, "optB88-vdW": -1.75}, {"member": "BuNH₂ [butylamine]", "note": "It's held by a transfer of charge, with no bond, and so this depends on its coverage.", "r²SCAN+rVV10": -1.61, "rev-vdW-DF2": -1.31, "optB88-vdW": -1.54}, {"member": "BuPO₃H₂ [butylphosphonic acid]", "note": "It's held by a transfer of charge, with no bond, and so this depends on its coverage.", "r²SCAN+rVV10": -2.08, "rev-vdW-DF2": -1.72, "optB88-vdW": -1.96}, {"member": "BuSH [butanethiol]", "note": "It's held by a transfer of charge, with no bond, and so this depends on its coverage.", "r²SCAN+rVV10": -1.62, "rev-vdW-DF2": -1.31, "optB88-vdW": -1.51}, {"member": "CF₃COOH [trifluoroacetic acid]", "note": "No sound bound state of the whole precursor was found, but a pose reacted as DFT relaxed it."}, {"member": "CF₃C₂H₄SH [3,3,3-trifluoropropanethiol]", "r²SCAN+rVV10": -0.39, "rev-vdW-DF2": -0.29, "optB88-vdW": -0.46}, {"member": "EtI [iodoethane]", "note": "It binds more strongly beyond a barrier to its entry. It's held by a transfer of charge, with no bond, and so this depends on its coverage.", "r²SCAN+rVV10": -1.76, "rev-vdW-DF2": -1.37, "optB88-vdW": -1.58}, {"member": "EtOH [ethanol]", "note": "It's held by a transfer of charge, with no bond, and so this depends on its coverage.", "r²SCAN+rVV10": -2.15, "rev-vdW-DF2": -1.69, "optB88-vdW": -1.95}, {"member": "EtSH [ethanethiol]", "note": "It's held by a transfer of charge, with no bond, and so this depends on its coverage.", "r²SCAN+rVV10": -2.01, "rev-vdW-DF2": -1.39, "optB88-vdW": -1.57}, {"member": "Et₂S [diethyl sulfide]", "r²SCAN+rVV10": -3.96, "rev-vdW-DF2": -3.5, "optB88-vdW": -3.55}, {"member": "HCOOH [formic acid]", "r²SCAN+rVV10": -1.99, "rev-vdW-DF2": -1.68, "optB88-vdW": -1.89}, {"member": "HexSH [hexanethiol]", "note": "It's held by a transfer of charge, with no bond, and so this depends on its coverage.", "r²SCAN+rVV10": -1.41, "rev-vdW-DF2": -1.1, "optB88-vdW": -1.28}, {"member": "Hhfac [hexafluoroacetylacetone (enol)]", "r²SCAN+rVV10": -3.03, "rev-vdW-DF2": -2.39, "optB88-vdW": -2.26}, {"member": "Hthd [2,2,6,6-tetramethyl-3,5-heptanedione (enol)]", "r²SCAN+rVV10": -3.31, "rev-vdW-DF2": -2.38, "optB88-vdW": -2.56}, {"member": "IMe [1,3-dimethylimidazol-2-ylidene]", "r²SCAN+rVV10": -3.44, "rev-vdW-DF2": -2.54, "optB88-vdW": -2.77}, {"member": "IiPr [1,3-diisopropylimidazol-2-ylidene]", "r²SCAN+rVV10": -6.12, "rev-vdW-DF2": -5.68, "optB88-vdW": -5.67}, {"member": "MeSH [methanethiol]", "note": "It's held by a transfer of charge, with no bond, and so this depends on its coverage.", "r²SCAN+rVV10": -2.47, "rev-vdW-DF2": -1.86, "optB88-vdW": -2.09}, {"member": "NMe₃ [trimethylamine]", "r²SCAN+rVV10": -3.75, "rev-vdW-DF2": -3.42, "optB88-vdW": -3.5}, {"member": "OctSH [1-octanethiol]", "note": "It's held by a transfer of charge, with no bond, and so this depends on its coverage.", "r²SCAN+rVV10": -0.92, "rev-vdW-DF2": -0.78, "optB88-vdW": -0.94}, {"member": "PhCOOH [benzoic acid]", "r²SCAN+rVV10": -1.92, "rev-vdW-DF2": -1.42, "optB88-vdW": -1.63}, {"member": "PhNMe₂ [N,N-dimethylaniline]", "note": "It's held by a transfer of charge, with no bond, and so this depends on its coverage.", "r²SCAN+rVV10": -2.79, "rev-vdW-DF2": -2.22, "optB88-vdW": -2.51}, {"member": "PhPO₃H₂ [phenylphosphonic acid]", "note": "It's held by a transfer of charge, with no bond, and so this depends on its coverage.", "r²SCAN+rVV10": -2.75, "rev-vdW-DF2": -2.24, "optB88-vdW": -2.49}, {"member": "PhSH [benzenethiol]", "r²SCAN+rVV10": -4.11, "rev-vdW-DF2": -3.79, "optB88-vdW": -4.11}, {"member": "Si(nBu)(OH)₃ [butyltrihydroxysilane]", "note": "It's held by a transfer of charge, with no bond, and so this depends on its coverage.", "r²SCAN+rVV10": -1.87, "rev-vdW-DF2": -1.58, "optB88-vdW": -1.82}, {"member": "Si(nPr)Cl₃ [trichloro(propyl)silane]", "r²SCAN+rVV10": -3.59, "rev-vdW-DF2": -2.87, "optB88-vdW": -3.01}, {"member": "SiH₃(nBu) [butylsilane]", "note": "It's held by a transfer of charge, with no bond, and so this depends on its coverage.", "r²SCAN+rVV10": -1.29, "rev-vdW-DF2": -1.1, "optB88-vdW": -1.36}, {"member": "SiMe(NMe₂)₃ [tris(dimethylamino)(methyl)silane]", "r²SCAN+rVV10": -3.45, "rev-vdW-DF2": -2.88, "optB88-vdW": -2.8}, {"member": "SiMe₂(C₂H₄CF₃)(NMe₂) [(dimethylamino)dimethyl(3,3,3-trifluoropropyl)silane]", "r²SCAN+rVV10": -5.93, "rev-vdW-DF2": -5.37, "optB88-vdW": -5.25}, {"member": "SiMe₂(NMe₂)₂ [bis(dimethylamino)dimethylsilane]", "note": "It's held by a transfer of charge, with no bond, and so this depends on its coverage.", "r²SCAN+rVV10": -2.11, "rev-vdW-DF2": -1.63, "optB88-vdW": -1.85}, {"member": "SiMe₂(nBu)(NMe₂) [butyl(dimethylamino)dimethylsilane]", "r²SCAN+rVV10": -5.84, "rev-vdW-DF2": -5.28, "optB88-vdW": -5.31}, {"member": "SiMe₂(nOct)(NMe₂) [(dimethylamino)dimethyl(octyl)silane]", "r²SCAN+rVV10": -5.96, "rev-vdW-DF2": -5.38, "optB88-vdW": -5.34}, {"member": "SiMe₂Cl₂ [dichlorodimethylsilane]", "r²SCAN+rVV10": -2.79, "rev-vdW-DF2": -2.16, "optB88-vdW": -2.35}, {"member": "SiMe₃(NMe₂) [(dimethylamino)trimethylsilane]", "r²SCAN+rVV10": -5.83, "rev-vdW-DF2": -5.29, "optB88-vdW": -5.38}, {"member": "SiPh(OMe)₃ [trimethoxy(phenyl)silane]", "r²SCAN+rVV10": -3.8, "rev-vdW-DF2": -3.01, "optB88-vdW": -3.24}, {"member": "acetone", "note": "It's held by a transfer of charge, with no bond, and so this depends on its coverage.", "r²SCAN+rVV10": -1.95, "rev-vdW-DF2": -1.53, "optB88-vdW": -1.77}, {"member": "aniline", "r²SCAN+rVV10": -3.64, "rev-vdW-DF2": -3.38, "optB88-vdW": -3.86}, {"member": "benzaldehyde", "r²SCAN+rVV10": -2.39, "rev-vdW-DF2": -1.79, "optB88-vdW": -1.92}, {"member": "benzotriazole", "r²SCAN+rVV10": -2.26, "rev-vdW-DF2": -1.77, "optB88-vdW": -1.96}, {"member": "ethanedithiol [1,2-ethanedithiol]", "note": "It's held by a transfer of charge, with no bond, and so this depends on its coverage.", "r²SCAN+rVV10": -2.9, "rev-vdW-DF2": -2.42, "optB88-vdW": -2.71}, {"member": "iPrOH [isopropanol]", "r²SCAN+rVV10": -4.99, "rev-vdW-DF2": -4.23, "optB88-vdW": -4.17}, {"member": "imidazole", "note": "It's held by a transfer of charge, with no bond, and so this depends on its coverage.", "r²SCAN+rVV10": -3.52, "rev-vdW-DF2": -2.99, "optB88-vdW": -3.28}, {"member": "nPrCOOH [butanoic acid]", "r²SCAN+rVV10": -1.86, "rev-vdW-DF2": -1.12, "optB88-vdW": -1.37}, {"member": "phenol", "r²SCAN+rVV10": -2.15, "rev-vdW-DF2": -1.66, "optB88-vdW": -1.89}, {"member": "pyridine", "note": "It's held by a transfer of charge, with no bond, and so this depends on its coverage.", "r²SCAN+rVV10": -2.27, "rev-vdW-DF2": -1.79, "optB88-vdW": -2.05}, {"member": "thiophene", "note": "It's held by a transfer of charge, with no bond, and so this depends on its coverage.", "r²SCAN+rVV10": -1.93, "rev-vdW-DF2": -1.49, "optB88-vdW": -1.72}, {"member": "triazole [1,2,4-triazole]", "r²SCAN+rVV10": -2.6, "rev-vdW-DF2": -2.25, "optB88-vdW": -2.26}]}, {"quantity": "the energy of the fastest reaction's top on the full layer, from the reactants, in eV"}, {"quantity": "the whole precursor's adsorption energy on the layer with one molecule missing, in eV", "methods_and_checks": ["Plane-wave PAW DFT on slabs in the DFT code. Learned potentials proposed the structures, r²SCAN+rVV10 converged them, and any other method is a single point on those. Energies have no zero-point terms. Each member has the fastest of its searched reactions, by transition-state theory at 250 °C and 10 Pa, so the sort can change along the series. A product can fall back until its by-product leaves, or until a further step uses it up, which is assumed to take a second. An H atom that splits off an arriving molecule on a metal is assumed not to return. The layer is one packing in a small periodic cell, on an ideal slab, and a missing molecule repeats in every cell. A real layer has a range of gaps, and boundaries and dirt, and can spread aside to make room. A co-reactant can also change it, as by hydrolysing a silane's remaining ligands. So these numbers don't say whether a real film grows. No barrier in a layer has been checked against a measurement. Forty cases on layers were searched again, from another seed and with twice the effort. In r²SCAN+rVV10, 76 bound states moved by 0.06 eV on average (5% of the binding), and three were lower by 0.2 to 0.9 eV. 126 reactions' tops moved by 0.15 eV (13% of their mean distance from the gas's level): 12 were lower by 0.2 to 1.3 eV, and 14 higher by 0.2 to 1.0. So the fastest rate at 250 °C moved over a hundredfold on 17 of 75 faces. Both searches share their potentials and their rules for sites, and can miss the same path. These are calculated steps on ideal slabs, and no forecast of whether or where a film grows, even where the methods agree. A rule that we built on such steps called 22 of 50 published cases of selective deposition rightly (44%), where always saying “no selectivity” gets 25."], "members": [{"member": "APTES [(3-aminopropyl)triethoxysilane]", "r²SCAN+rVV10": -7.13, "rev-vdW-DF2": -6.55, "optB88-vdW": -6.51}, {"member": "AcOH [acetic acid]", "note": "It's held by a transfer of charge, with no bond, and so this depends on its coverage.", "r²SCAN+rVV10": -2.07, "rev-vdW-DF2": -1.67, "optB88-vdW": -1.88}, {"member": "BuCCH [1-hexyne]", "note": "It's held by a transfer of charge, with no bond, and so this depends on its coverage.", "r²SCAN+rVV10": -1.33, "rev-vdW-DF2": -1.0, "optB88-vdW": -1.31}, {"member": "BuCHCH₂ [1-hexene]", "r²SCAN+rVV10": -2.72, "rev-vdW-DF2": -2.39, "optB88-vdW": -2.44}, {"member": "BuCN [pentanenitrile]", "r²SCAN+rVV10": -4.79, "rev-vdW-DF2": -4.36, "optB88-vdW": -4.27}, {"member": "BuNH₂ [butylamine]", "note": "It binds more strongly beyond a barrier to its entry. It's held by a transfer of charge, with no bond, and so this depends on its coverage.", "r²SCAN+rVV10": -1.86, "rev-vdW-DF2": -1.47, "optB88-vdW": -1.74}, {"member": "BuPO₃H₂ [butylphosphonic acid]", "note": "It's held by a transfer of charge, with no bond, and so this depends on its coverage.", "r²SCAN+rVV10": -2.66, "rev-vdW-DF2": -2.11, "optB88-vdW": -2.43}, {"member": "BuSH [butanethiol]", "note": "It binds more strongly beyond a barrier to its entry. It's held by a transfer of charge, with no bond, and so this depends on its coverage.", "r²SCAN+rVV10": -2.2, "rev-vdW-DF2": -1.75, "optB88-vdW": -2.05}, {"member": "CF₃COOH [trifluoroacetic acid]", "r²SCAN+rVV10": -2.65, "rev-vdW-DF2": -2.06, "optB88-vdW": -2.21}, {"member": "CF₃C₂H₄SH [3,3,3-trifluoropropanethiol]", "note": "It binds more strongly beyond a barrier to its entry.", "r²SCAN+rVV10": -0.57, "rev-vdW-DF2": -0.42, "optB88-vdW": -0.65}, {"member": "EtI [iodoethane]", "r²SCAN+rVV10": -5.86, "rev-vdW-DF2": -5.39, "optB88-vdW": -5.43}, {"member": "EtOH [ethanol]", "note": "It binds more strongly beyond a barrier to its entry. It's held by a transfer of charge, with no bond, and so this depends on its coverage.", "r²SCAN+rVV10": -2.43, "rev-vdW-DF2": -1.76, "optB88-vdW": -2.0}, {"member": "EtSH [ethanethiol]", "r²SCAN+rVV10": -4.37, "rev-vdW-DF2": -3.82, "optB88-vdW": -3.69}, {"member": "Et₂S [diethyl sulfide]", "r²SCAN+rVV10": -6.03, "rev-vdW-DF2": -5.61, "optB88-vdW": -5.79}, {"member": "HCOOH [formic acid]", "r²SCAN+rVV10": -2.3, "rev-vdW-DF2": -1.76, "optB88-vdW": -1.98}, {"member": "HexSH [hexanethiol]", "note": "It binds more strongly beyond a barrier to its entry. It's held by a transfer of charge, with no bond, and so this depends on its coverage.", "r²SCAN+rVV10": -1.81, "rev-vdW-DF2": -1.51, "optB88-vdW": -1.8}, {"member": "Hhfac [hexafluoroacetylacetone (enol)]", "r²SCAN+rVV10": -5.75, "rev-vdW-DF2": -5.19, "optB88-vdW": -5.07}, {"member": "Hthd [2,2,6,6-tetramethyl-3,5-heptanedione (enol)]", "note": "No sound bound state of the whole precursor was found, but a pose reacted as DFT relaxed it."}, {"member": "IMe [1,3-dimethylimidazol-2-ylidene]", "r²SCAN+rVV10": -4.65, "rev-vdW-DF2": -3.75, "optB88-vdW": -3.99}, {"member": "IiPr [1,3-diisopropylimidazol-2-ylidene]", "note": "No sound bound state of the whole precursor was found, but a pose reacted as DFT relaxed it."}, {"member": "MeSH [methanethiol]", "note": "It's held by a transfer of charge, with no bond, and so this depends on its coverage.", "r²SCAN+rVV10": -2.66, "rev-vdW-DF2": -2.04, "optB88-vdW": -2.2}, {"member": "NMe₃ [trimethylamine]", "r²SCAN+rVV10": -4.7, "rev-vdW-DF2": -4.07, "optB88-vdW": -4.12}, {"member": "OctSH [1-octanethiol]", "note": "It binds more strongly beyond a barrier to its entry. It's held by a transfer of charge, with no bond, and so this depends on its coverage.", "r²SCAN+rVV10": -1.26, "rev-vdW-DF2": -0.99, "optB88-vdW": -1.2}, {"member": "PhCOOH [benzoic acid]", "r²SCAN+rVV10": -6.87, "rev-vdW-DF2": -6.26, "optB88-vdW": -6.23}, {"member": "PhNMe₂ [N,N-dimethylaniline]", "r²SCAN+rVV10": -6.84, "rev-vdW-DF2": -6.26, "optB88-vdW": -6.27}, {"member": "PhPO₃H₂ [phenylphosphonic acid]", "r²SCAN+rVV10": -6.79, "rev-vdW-DF2": -6.13, "optB88-vdW": -6.06}, {"member": "PhSH [benzenethiol]", "r²SCAN+rVV10": -6.98, "rev-vdW-DF2": -6.4, "optB88-vdW": -6.33}, {"member": "Si(nBu)(OH)₃ [butyltrihydroxysilane]", "note": "It's held by a transfer of charge, with no bond, and so this depends on its coverage.", "r²SCAN+rVV10": -2.73, "rev-vdW-DF2": -2.09, "optB88-vdW": -2.48}, {"member": "Si(nPr)Cl₃ [trichloro(propyl)silane]", "r²SCAN+rVV10": -6.73, "rev-vdW-DF2": -6.16, "optB88-vdW": -6.07}, {"member": "SiH₃(nBu) [butylsilane]", "note": "It's held by a transfer of charge, with no bond, and so this depends on its coverage.", "r²SCAN+rVV10": -1.99, "rev-vdW-DF2": -1.65, "optB88-vdW": -2.02}, {"member": "SiMe(NMe₂)₃ [tris(dimethylamino)(methyl)silane]", "r²SCAN+rVV10": -6.91, "rev-vdW-DF2": -6.39, "optB88-vdW": -6.33}, {"member": "SiMe₂(C₂H₄CF₃)(NMe₂) [(dimethylamino)dimethyl(3,3,3-trifluoropropyl)silane]", "r²SCAN+rVV10": -6.41, "rev-vdW-DF2": -5.88, "optB88-vdW": -5.77}, {"member": "SiMe₂(NMe₂)₂ [bis(dimethylamino)dimethylsilane]", "r²SCAN+rVV10": -6.62, "rev-vdW-DF2": -6.08, "optB88-vdW": -5.98}, {"member": "SiMe₂(nBu)(NMe₂) [butyl(dimethylamino)dimethylsilane]", "r²SCAN+rVV10": -6.71, "rev-vdW-DF2": -6.2, "optB88-vdW": -6.21}, {"member": "SiMe₂(nOct)(NMe₂) [(dimethylamino)dimethyl(octyl)silane]", "r²SCAN+rVV10": -6.85, "rev-vdW-DF2": -6.33, "optB88-vdW": -6.39}, {"member": "SiMe₂Cl₂ [dichlorodimethylsilane]", "r²SCAN+rVV10": -6.65, "rev-vdW-DF2": -6.11, "optB88-vdW": -6.06}, {"member": "SiMe₃(NMe₂) [(dimethylamino)trimethylsilane]", "r²SCAN+rVV10": -7.4, "rev-vdW-DF2": -6.79, "optB88-vdW": -6.77}, {"member": "SiPh(OMe)₃ [trimethoxy(phenyl)silane]", "r²SCAN+rVV10": -6.9, "rev-vdW-DF2": -6.26, "optB88-vdW": -6.19}, {"member": "acetone", "r²SCAN+rVV10": -2.94, "rev-vdW-DF2": -2.56, "optB88-vdW": -2.75}, {"member": "aniline", "r²SCAN+rVV10": -5.21, "rev-vdW-DF2": -4.66, "optB88-vdW": -4.56}, {"member": "benzaldehyde", "r²SCAN+rVV10": -6.75, "rev-vdW-DF2": -6.18, "optB88-vdW": -6.08}, {"member": "benzotriazole", "r²SCAN+rVV10": -6.76, "rev-vdW-DF2": -6.2, "optB88-vdW": -6.13}, {"member": "butanal", "r²SCAN+rVV10": -4.65, "rev-vdW-DF2": -4.05, "optB88-vdW": -3.97}, {"member": "ethanedithiol [1,2-ethanedithiol]", "r²SCAN+rVV10": -5.71, "rev-vdW-DF2": -5.22, "optB88-vdW": -5.19}, {"member": "iPrOH [isopropanol]", "r²SCAN+rVV10": -5.28, "rev-vdW-DF2": -4.62, "optB88-vdW": -4.55}, {"member": "imidazole", "note": "It's held by a transfer of charge, with no bond, and so this depends on its coverage.", "r²SCAN+rVV10": -4.12, "rev-vdW-DF2": -3.34, "optB88-vdW": -3.61}, {"member": "nPrCOOH [butanoic acid]", "r²SCAN+rVV10": -3.51, "rev-vdW-DF2": -2.73, "optB88-vdW": -2.84}, {"member": "phenol", "r²SCAN+rVV10": -4.59, "rev-vdW-DF2": -4.12, "optB88-vdW": -4.05}, {"member": "pyridine", "r²SCAN+rVV10": -4.8, "rev-vdW-DF2": -4.18, "optB88-vdW": -4.13}, {"member": "thiophene", "r²SCAN+rVV10": -4.51, "rev-vdW-DF2": -4.03, "optB88-vdW": -4.03}, {"member": "triazole [1,2,4-triazole]", "r²SCAN+rVV10": -6.78, "rev-vdW-DF2": -6.2, "optB88-vdW": -6.11}]}, {"quantity": "the energy of the fastest reaction's top on the layer with one molecule missing, from the reactants, in eV"}]}